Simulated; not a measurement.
{"material": "I-43d Cu₁₅Si₄(110) on Fm-3m Li₃Sb(110)", "family": "metals on semiconductors and insulators", "design": {"substrate": "Li3Sb", "film": "Cu15Si4", "fit": 1}, "method": "One abrupt interface between two stoichiometric slabs in vacuum, at 0 K, with the film strained to the substrate. Indices are on the axes of each space group's standard setting. Each crystal was relaxed beforehand in r²SCAN+rVV10 in VASP. The learned potential PET-MAD ranked its faces and endings, and with D3 chose the arrangement, and but for magnetic metals and some other magnets set the film's thinning and inner displacements and each slab's far face, which DFT holds as they are. r²SCAN+rVV10 in our DFT code (PAW, 480 eV, dipole correction) relaxed up to 6 Å on each side of the interface, and the same atoms of each slab alone, for up to three pairs of endings. The values are those of the pair with the highest work of separation less the cost of its two cuts, which is the potential's less what the bare slabs gain in DFT. Band edges are those of the unstrained bulk crystals in HSE06, plus any spin–orbit shift from r²SCAN in VASP, lined up by the atoms' potentials in each slab's middle, and followed to the interface along any field there.", "check_against_measurements": {"summary": "The barriers were compared with published measurements on 249 pairs, whatever face was measured and with a pair's two barriers related by its measured gap, and were 0.45 eV off for electrons and 0.53 for holes (root mean square), with the largest misses on wide gaps. Their differences between two substrates under one metal beat predicting none, though for electrons only narrowly without the gaps of over 5 eV, but those between two metals on one substrate didn't: they were 0.44 eV off against 0.38, though 70% of those measured at 0.2 eV or more had the right sign. The works were compared with those of 62 pairs, mostly from liquid drops on ceramics or glass and then raised by 28% (the median by which the solid metals' calculated surface energies exceed their liquids' measured surface tensions), and were 0.76 J/m² too high on average, most of all on nitrides, SiC and diamond, and their differences were worse than predicting none (1.04 against 0.54 J/m²). The dipole is unchecked. Where two metals' barriers were calculated to differ by 0.65 eV or more, the measured difference was typically a third of that, so a ranking of metals is the calculation's, and may not hold in real contacts. The 25 electron barriers that were calculated at 0.6 eV or less, with 1.5 eV or more for holes, were 0.5 eV too low on average. About a fifth of the library was added after this comparison: most of its magnets, ordered alloys and semimetals, every crystal of over 24 atoms, and those with Pr, Nd or a noble gas. Eleven electron barriers with those metals, seven of them Cr's, were then 0.77 eV off, or 0.43 without Cr on BN, which was 2.2 eV too low. Three more were stopped unfinished.", "properties": {"electron barrier": {"bar": "missed, with an error in a change of substrate of 0.63 eV, against a bar of 0.40 and 1.31 for predicting no change", "least_change_taken_as_resolved": "0.65 eV"}, "hole barrier": {"bar": "missed, with an error in a change of substrate of 0.80 eV, against a bar of 0.40 and 1.71 for predicting no change", "least_change_taken_as_resolved": "0.8 eV"}}, "failed": {"a barrier's change between two metals on one substrate": "an error of 0.44 eV, against a bar of 0.40 and 0.38 for predicting no change", "work of separation": "an error in a change of 1.04 J/m², against a bar of 0.45 and 0.54 for predicting no change"}}, "known_limit": "Against measurements of liquid metals on crystals with a gap, this method's works of separation did worse than predicting no change. They are those of ideal, clean faces, and can be many times the measured ones, above all on diamond, SiC and nitrides. Our DFT code often warns that a k-mesh, which is shifted off Γ, lacks the crystal's symmetry. For 107 bulk crystals with that warning, the HSE06 gaps were within 0.1 eV of VASP's. Its effect on the slabs is untested.", "warnings": ["Only those faces of Cu₁₅Si₄ that have small cells were tried, so it may have one of lower energy.", "Nothing tests whether the two crystals would react, or whether this interface could be grown. Other faces, endings or oxygen contents can give very different values."], "substrate": {"formula": "Li3Sb", "space_group": "Fm-3m", "lattice_lengths_A": [6.526, 6.526, 6.526], "face": "(110)", "cells_in_the_ending": 1, "outer_planes_before_relaxing": "Li₃Sb, Li₃Sb at 2.3 Å", "hse06_gap_eV": 1.03, "r2scan_rvv10_gap_without_spin_orbit_coupling_eV": 1.08, "spin_orbit_coupling_included": true, "bare_ionisation_energy_eV": 4.29, "bare_electron_affinity_eV": 3.27}, "film": {"formula": "Cu15Si4", "space_group": "I-43d", "lattice_lengths_A": [9.591, 9.591, 9.591], "face": "(110)", "cells_in_the_ending": 1, "outer_planes_before_relaxing": "Cu₂, Cu₂ at 0.4 Å, Cu at 0.7 Å, Cu₃ at 1.1 Å", "note": "The lattice lengths are the unstrained crystal's, and the bare levels the strained film's.", "bare_work_function_eV": 4.54}, "fit": "1 cell of Cu₁₅Si₄(110) on 2 of Li₃Sb(110), with [1-11] along [1-1-2], in 60.2 Å² and 156 atoms; the film is strained by −3.8% and −3.8% in the plane and +4.4% along its normal", "values": {"electron_barrier_eV": 0.72, "hole_barrier_eV": 0.31, "work_of_separation_J_per_m2": 1.88, "shortest_distance_across_A": 2.51, "interface_dipole_eV": 0.56}, "standard_errors": {}, "definitions": {"electron_barrier_eV": "The substrate's conduction edge less the Fermi level.", "hole_barrier_eV": "The Fermi level less the substrate's valence edge.", "work_of_separation_J_per_m2": "The energy to part the interface into two relaxed slabs, with the film still strained.", "shortest_distance_across_A": "The shortest distance between an atom of the substrate and one of the film.", "interface_dipole_eV": "How far joining raises the film's levels against the substrate's, from where a common vacuum level puts them."}, "search": ["the learned potential PET-MAD, with D3's dispersion, relaxed 30 placings of 3 pairs of endings, and has a work of separation of 2.23 J/m² for this one", "Li₃Sb ends, before relaxing and in one cell of its face, in Li₃Sb, Li₃Sb at 2.3 Å", "Cu₁₅Si₄ ends, before relaxing and in one cell of its face, in Cu₂, Cu₂ at 0.4 Å, Cu at 0.7 Å, Cu₃ at 1.1 Å"], "other_endings": ["in the same DFT with Cu₁₅Si₄ ending in Cu₃, Cu₂Si at 0.5 Å, Si₂ at 1.0 Å, Cu₂Si at 1.5 Å, which ranks 0.30 J/m² behind: electron barrier 0.61 eV, hole barrier 0.42 eV, dipole +0.76 eV and work of separation 1.58 J/m² (its joined cell's furthest atom, of Li, moved 1.00 Å)", "in the same DFT with Cu₁₅Si₄ ending in Cu, Cu₃ at 0.5 Å, Cu₂Si at 0.9 Å, Si₂ at 1.4 Å, which ranks 0.41 J/m² behind: electron barrier 0.55 eV, hole barrier 0.48 eV, dipole +0.83 eV and work of separation 1.48 J/m² (its joined cell's furthest atom, of Cu, moved 0.67 Å)"], "bonding": "shortest distance across 2.51 Å (Cu–Sb, the film's atom first); contacts within 1.17 times their covalent radii and 0.7 Å of both atoms' shortest: Cu–Sb 6.6 per nm² at 2.51–2.65 Å, Cu–Li 31.5 per nm² at 2.53–3.04 Å", "structure": {"cell_A": [[4.614, 6.526, 0.0], [-4.614, 6.526, 0.0], [0.0, 0.0, 50.4]], "symbols": "Li Li Li Sb Li Li Li Sb Li Li Li Sb Li Li Li Sb Li Li Li Sb Li Li Li Sb Li Li Li Sb Li Li Li Sb Li Li Li Sb Li Li Li Sb Li Li Li Sb Li Li Li Sb Li Li Li Sb Li Li Li Sb Li Li Li Sb Li Li Li Sb Li Li Li Sb Li Li Li Sb Li Li Li Sb Li Li Li Sb Cu Cu Cu Si Cu Cu Si Si Cu Cu Si Cu Cu Cu Cu Cu Cu Cu Cu Cu Cu Cu Si Cu Cu Si Si Cu Cu Si Cu Cu Cu Cu Cu Cu Cu Cu Cu Cu Cu Si Cu Cu Si Si Cu Cu Si Cu Cu Cu Cu Cu Cu Cu Cu Cu Cu Cu Si Cu Cu Si Si Cu Cu Si Cu Cu Cu Cu Cu Cu Cu Cu", "substrate_atoms": 80, "positions_from_the_learned_potential_A": [[-2.3, 9.79, 7.67], [0.01, 5.12, 7.34], [0.01, 1.41, 7.34], [-2.3, 6.53, 7.4], [4.61, 6.53, 9.68], [-2.31, 8.1, 9.7], [2.31, 4.96, 9.7], [0.0, 3.26, 9.57], [2.31, 3.26, 11.96], [0.0, 4.89, 11.96], [0.0, 1.63, 11.96], [-2.31, 6.53, 11.96], [0.0, 0.0, 14.27], [-2.31, 8.16, 14.27], [2.31, 4.89, 14.27], [0.0, 3.26, 14.27], [2.31, 3.26, 16.58], [0.0, 4.89, 16.58], [0.0, 1.63, 16.58], [-2.31, 6.53, 16.58], [0.0, 0.0, 18.88], [-2.31, 8.16, 18.88], [2.31, 4.89, 18.88], [0.0, 3.26, 18.88], [2.31, 3.26, 21.19], [0.0, 4.89, 21.19], [-0.0, 1.63, 21.19], [-2.31, 6.53, 21.19], [0.0, 0.0, 23.5], [-2.31, 8.16, 23.5], [2.31, 4.89, 23.5], [0.0, 3.26, 23.5], [2.31, 3.3, 25.96], [0.02, 4.92, 25.65], [-0.0, 1.64, 25.78], [-2.34, 6.52, 25.85], [0.1, 12.76, 27.91], [-2.43, 8.22, 28.36], [2.3, 4.99, 28.44], [0.01, 3.45, 27.93], [-2.3, 3.26, 7.67], [0.01, 11.65, 7.34], [0.01, 7.93, 7.34], [2.31, 6.53, 7.4], [-0.0, 6.53, 9.68], [2.31, 8.1, 9.7], [-2.31, 4.96, 9.7], [0.0, 9.79, 9.57], [2.31, 9.79, 11.96], [0.0, 11.42, 11.96], [0.0, 8.16, 11.96], [2.31, 6.53, 11.96], [0.0, 6.53, 14.27], [2.31, 8.16, 14.27], [-2.31, 4.89, 14.27], [0.0, 9.79, 14.27], [2.31, 9.79, 16.58], [0.0, 11.42, 16.58], [0.0, 8.16, 16.58], [2.31, 6.53, 16.58], [0.0, 6.53, 18.88], [2.31, 8.16, 18.88], [-2.31, 4.89, 18.88], [0.0, 9.79, 18.88], [2.31, 9.79, 21.19], [0.0, 11.42, 21.19], [-0.0, 8.16, 21.19], [2.31, 6.53, 21.19], [0.0, 6.53, 23.5], [2.31, 8.16, 23.5], [-2.31, 4.89, 23.5], [0.0, 9.79, 23.5], [-2.26, 3.33, 26.11], [0.0, 11.41, 25.65], [0.01, 8.12, 25.63], [2.34, 6.52, 25.89], [-0.12, 6.5, 27.7], [2.48, 8.12, 28.63], [-2.38, 4.6, 28.93], [0.07, 9.66, 27.8], [-3.52, 5.21, 43.03], [2.97, 7.98, 43.06], [-3.07, 7.6, 42.95], [2.62, 5.66, 42.85], [2.16, 3.39, 42.74], [-1.47, 3.85, 42.74], [1.03, 9.43, 42.35], [-1.34, 6.2, 42.36], [0.91, 7.11, 42.08], [4.35, 6.69, 41.55], [0.14, 2.46, 41.71], [-0.62, 10.84, 41.44], [0.52, 4.82, 41.69], [-0.96, 8.42, 41.42], [-2.67, 4.78, 40.78], [2.52, 8.53, 40.67], [-2.83, 7.26, 40.41], [2.43, 5.86, 40.32], [1.85, 3.25, 40.19], [-0.76, 6.16, 39.97], [0.56, 9.7, 39.68], [-0.65, 3.72, 39.69], [0.19, 12.15, 39.37], [-0.19, 1.42, 39.24], [1.0, 7.45, 39.06], [-1.29, 8.31, 38.87], [1.0, 5.04, 38.68], [-1.33, 10.68, 38.4], [-2.51, 4.66, 38.28], [2.53, 8.9, 38.12], [-2.98, 6.96, 37.88], [2.92, 6.45, 37.92], [1.41, 2.84, 37.72], [-0.43, 6.46, 37.42], [0.25, 9.19, 37.25], [-0.59, 3.99, 37.03], [0.25, 11.83, 36.8], [-0.44, 1.52, 36.63], [1.4, 5.13, 36.33], [-1.72, 8.04, 36.13], [1.62, 7.55, 36.11], [-2.1, 5.62, 35.91], [2.09, 9.86, 35.75], [-1.33, 10.33, 35.64], [1.0, 2.93, 35.33], [3.31, 6.19, 35.23], [-3.63, 7.08, 34.86], [-0.23, 6.6, 34.75], [0.2, 8.89, 34.62], [-0.68, 4.29, 34.41], [0.59, 11.31, 34.41], [-0.88, 1.85, 34.18], [1.87, 4.75, 33.9], [-2.08, 8.63, 33.71], [1.72, 7.23, 33.49], [-2.07, 5.95, 33.24], [1.92, 9.75, 33.22], [3.74, 6.08, 32.88], [0.55, 3.19, 32.57], [-0.58, 10.19, 32.58], [0.21, 5.56, 32.39], [-0.29, 7.81, 32.31], [-3.66, 7.42, 32.11], [3.27, 8.29, 31.79], [-3.59, 5.09, 31.55], [-1.4, 4.15, 31.41], [2.13, 4.64, 31.3], [-2.05, 8.87, 31.14], [1.6, 6.9, 30.85], [-1.85, 6.49, 30.72], [1.32, 9.3, 30.9], [3.96, 6.45, 30.42], [0.3, 2.43, 30.2], [-0.54, 10.58, 30.03], [0.12, 5.23, 29.86], [-0.29, 7.97, 29.72]], "relaxed_positions_A": [[-2.3, 9.79, 7.67], [0.01, 5.12, 7.34], [0.01, 1.41, 7.34], [-2.3, 6.53, 7.4], [4.61, 6.53, 9.68], [-2.31, 8.1, 9.7], [2.31, 4.96, 9.7], [0.0, 3.26, 9.57], [2.31, 3.26, 11.96], [0.0, 4.89, 11.96], [0.0, 1.63, 11.96], [-2.31, 6.53, 11.96], [0.0, 0.0, 14.27], [-2.31, 8.16, 14.27], [2.31, 4.89, 14.27], [0.0, 3.26, 14.27], [2.31, 3.26, 16.58], [0.0, 4.89, 16.58], [0.0, 1.63, 16.58], [-2.31, 6.53, 16.58], [0.0, 0.0, 18.88], [-2.31, 8.16, 18.88], [2.31, 4.89, 18.88], [0.0, 3.26, 18.88], [2.31, 3.26, 21.19], [0.0, 4.89, 21.19], [0.0, 1.63, 21.19], [-2.31, 6.53, 21.19], [0.0, 0.0, 23.5], [-2.31, 8.16, 23.5], [2.31, 4.89, 23.5], [0.0, 3.26, 23.5], [2.29, 3.3, 25.91], [0.01, 4.92, 25.66], [-0.02, 1.64, 25.76], [-2.36, 6.51, 25.86], [0.06, 12.81, 27.92], [-2.43, 8.25, 28.36], [2.29, 4.95, 28.42], [-0.03, 3.43, 27.96], [-2.3, 3.26, 7.67], [0.01, 11.65, 7.34], [0.01, 7.93, 7.34], [2.31, 6.53, 7.4], [-0.0, 6.53, 9.68], [2.31, 8.1, 9.7], [-2.31, 4.96, 9.7], [0.0, 9.79, 9.57], [2.31, 9.79, 11.96], [0.0, 11.42, 11.96], [0.0, 8.16, 11.96], [2.31, 6.53, 11.96], [0.0, 6.53, 14.27], [2.31, 8.16, 14.27], [-2.31, 4.89, 14.27], [0.0, 9.79, 14.27], [2.31, 9.79, 16.58], [0.0, 11.42, 16.58], [0.0, 8.16, 16.58], [2.31, 6.53, 16.58], [0.0, 6.53, 18.88], [2.31, 8.16, 18.88], [-2.31, 4.89, 18.88], [0.0, 9.79, 18.88], [2.31, 9.79, 21.19], [0.0, 11.42, 21.19], [0.0, 8.16, 21.19], [2.31, 6.53, 21.19], [0.0, 6.53, 23.5], [2.31, 8.16, 23.5], [-2.31, 4.89, 23.5], [0.0, 9.79, 23.5], [-2.3, 3.35, 26.11], [-0.01, 11.42, 25.65], [0.0, 8.11, 25.64], [2.33, 6.52, 25.87], [-0.16, 6.47, 27.73], [2.4, 8.12, 28.6], [-2.42, 4.65, 28.93], [0.0, 9.67, 27.82], [-3.5, 5.21, 43.11], [2.99, 7.98, 43.15], [-3.04, 7.6, 43.03], [2.64, 5.66, 42.93], [2.18, 3.39, 42.83], [-1.44, 3.85, 42.82], [1.05, 9.43, 42.44], [-1.32, 6.2, 42.44], [0.94, 7.11, 42.16], [4.37, 6.69, 41.63], [0.16, 2.46, 41.79], [-0.6, 10.84, 41.52], [0.54, 4.82, 41.77], [-0.94, 8.42, 41.51], [-2.64, 4.78, 40.86], [2.55, 8.53, 40.75], [-2.81, 7.26, 40.5], [2.45, 5.86, 40.4], [1.87, 3.25, 40.27], [-0.73, 6.16, 40.05], [0.59, 9.7, 39.76], [-0.62, 3.73, 39.77], [0.22, 12.15, 39.45], [-0.16, 1.42, 39.32], [1.03, 7.45, 39.14], [-1.27, 8.31, 38.95], [1.02, 5.04, 38.76], [-1.31, 10.68, 38.48], [-2.48, 4.66, 38.36], [2.56, 8.9, 38.2], [-2.95, 6.96, 37.96], [2.94, 6.45, 38.0], [1.44, 2.84, 37.8], [-0.41, 6.46, 37.51], [0.27, 9.19, 37.33], [-0.56, 3.99, 37.11], [0.27, 11.83, 36.88], [-0.42, 1.52, 36.71], [1.43, 5.13, 36.41], [-1.7, 8.04, 36.21], [1.65, 7.55, 36.2], [-2.07, 5.62, 35.99], [2.11, 9.86, 35.83], [-1.31, 10.33, 35.72], [1.01, 2.93, 35.4], [3.33, 6.18, 35.3], [-3.6, 7.08, 34.93], [-0.21, 6.61, 34.83], [0.24, 8.89, 34.69], [-0.67, 4.3, 34.48], [0.62, 11.32, 34.48], [-0.87, 1.85, 34.26], [1.9, 4.74, 33.96], [-2.06, 8.65, 33.77], [1.74, 7.22, 33.53], [-2.04, 5.96, 33.29], [1.96, 9.75, 33.28], [3.78, 6.08, 32.93], [0.54, 3.19, 32.64], [-0.54, 10.19, 32.62], [0.22, 5.55, 32.43], [-0.29, 7.79, 32.37], [-3.63, 7.43, 32.17], [3.27, 8.28, 31.85], [-3.57, 5.1, 31.58], [-1.39, 4.15, 31.42], [2.15, 4.65, 31.38], [-2.02, 8.88, 31.18], [1.59, 6.91, 30.86], [-1.81, 6.5, 30.76], [1.3, 9.3, 30.98], [3.95, 6.45, 30.47], [0.32, 2.46, 30.26], [-0.53, 10.6, 30.08], [0.15, 5.2, 29.92], [-0.28, 8.0, 29.75]], "largest_force_eV_per_A": 0.022}, "run_times": ["structure search with the learned potential PET-MAD and D3 (156 atoms): 289 s on 16 vCPUs (Intel Xeon).", "r²SCAN+rVV10 potentials and edges of a bulk crystal in our DFT code (4 atoms): 6 s on 16 vCPUs (AMD EPYC).", "HSE06 band edges of a bulk crystal in our DFT code (4 atoms): 6 s on 16 vCPUs (AMD EPYC).", "r²SCAN+rVV10 relaxation of a slab in our DFT code, 7 runs (76 to 156 atoms): 34 to 309 s each on 16 vCPUs (AMD EPYC, Intel Xeon).", "r²SCAN+rVV10 single point of a slab in our DFT code, 7 runs (76 to 156 atoms): 38 to 376 s each on 16 vCPUs (AMD EPYC, Intel Xeon)."]}